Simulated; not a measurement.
{"formula": "Fr2SrP2O7", "space_group": "C2/c", "property": "Bader charges", "method": {"name": "r²SCAN, with Bader's analysis of the density", "program": "our DFT code", "known_error": "In our tests on over 100 crystals, our DFT code's and VASP's mean charges of an element differed by 0.01 e in the median, and by about 0.3 e at most, in perchlorates, where our DFT code's match a calculation with all the electrons."}, "notes": ["A Bader charge is not an oxidation state: in a salt it's usually smaller, and in an alloy it also counts how the atoms share the space.", "Our own script averages the atoms' charges, and gives any maximum of the density on a bond between two like atoms of a non-metal or metalloid to those atoms.", "The values leave out spin–orbit coupling.", "The remaining notes are on the crystal's structure and ground state.", "Nearly all the compounds of Fr from which the hull is built are copies of like elements' compounds, so a missing competing phase is likelier than usual.", "The gap in r²SCAN is typically 20 to 30% too narrow, by our tests."], "structure": {"cell": {"a": 10.707, "b": 6.171, "c": 13.533, "beta": 106.21}, "sites": [["Fr", "8f", 0.1418, 0.2299, 0.6665], ["Sr", "4c", 0.25, 0.25, 0], ["P", "8f", 0.0376, 0.2645, 0.3689], ["O", "4e", 0, 0.1796, 0.25], ["O", "8f", 0.0917, 0.283, 0.1053], ["O", "8f", 0.108, 0.4805, 0.3741], ["O", "8f", 0.1229, 0.0807, 0.425]], "relaxed_in": "r²SCAN", "starting_structure": "a guess, made by putting other elements into another crystal's structure, with its cell estimated from like compounds, by learned potentials and a fit to DFT's volumes"}, "values": {"mean_charges_e": {"Fr": 0.89, "Sr": 1.71, "P": 3.85, "O": -1.6}, "mean_basin_volumes_Å3": {"Fr": 36.6, "Sr": 17.6, "P": 2.9, "O": 16.9}}, "ground_state": {"method": "r²SCAN", "program": "our DFT code", "energy_above_hull_meV_per_atom": 0, "magnetic_order": "none"}, "run_times": {"this_property": ["Our DFT code, r²SCAN single point with Bader charges (24 atoms, 100 k-points): 29 s on 16 vCPUs (Intel Xeon)."]}}